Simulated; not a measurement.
{"material": "amorphous Si₇₇Y₁₄Ta₉ oxide", "family": "silicate, aluminate and oxynitride glasses", "design": {"Al": 0, "Mg": 0, "Sr": 0, "La": 0, "Y": 14, "Sc": 0, "Ta": 9, "Ti": 0, "nitrogen": 0}, "nominal_atomic_percent": {"Si": 25.88, "Y": 4.71, "Ta": 3.02, "O": 66.39}, "method": "One small cell of this glass, which a learned potential quenched from the melt. r²SCAN in the DFT code relaxed the atoms without spin, in a cell whose volume the potential had set, and HSE06 was run on the result. A gap lies between a cell's highest filled and lowest empty levels at Γ, so tail and defect states count. The formation energy is from the elements' crystals and O₂ and N₂ molecules, with no correction. The quench is many orders of magnitude faster than any real melt's, and the glass has no hydrogen or pores, so a deposited film may be denser or lighter. This composition may crystallise or unmix when it is really melted.", "check_against_measurements": "None of these values has been checked against measurements.", "atoms_in_the_cell": {"O": 52, "Si": 20, "Ta": 3, "Y": 3}, "shows_crystalline_order": false, "formation_energy_ev_per_atom": -3.021, "r2scan_gap_ev": 4.614, "hse06_gap_ev": 5.767, "relaxation": {"converged": true, "steps": 17, "energy_change_ev": -0.265, "largest_force_left_ev_per_angstrom": 0.021}, "structure_from_the_learned_potential": {"cubic_cell_side_angstrom": 10.532, "positions_angstrom": {"O": [[7.474, 7.194, 0.108], [3.852, 1.0, 0.106], [9.908, 7.983, 5.83], [3.954, 9.261, 9.036], [7.607, 1.567, 3.944], [8.536, 9.473, 0.149], [0.519, 0.984, 6.725], [4.899, 4.791, 7.142], [7.324, 7.503, 5.753], [2.571, 1.574, 5.226], [1.072, 6.584, 1.125], [2.122, 9.54, 6.019], [6.598, 1.174, 6.304], [4.813, 10.182, 2.069], [0.26, 9.072, 8.874], [7.773, 4.539, 0.095], [1.032, 3.629, 3.125], [0.863, 1.382, 1.743], [7.788, 1.019, 8.745], [9.177, 2.71, 1.965], [1.017, 5.667, 9.191], [4.216, 5.252, 2.454], [6.977, 8.701, 2.239], [1.496, 2.98, 8.335], [2.859, 4.814, 0.308], [8.949, 5.978, 4.364], [5.96, 9.972, 4.355], [8.299, 9.021, 7.713], [8.328, 9.974, 5.326], [6.771, 3.167, 8.057], [7.278, 4.857, 6.073], [5.06, 1.115, 8.385], [0.396, 3.927, 0.571], [4.279, 2.272, 3.049], [0.686, 7.077, 3.673], [2.367, 0.577, 8.558], [4.707, 7.819, 3.303], [3.94, 5.744, 4.884], [2.497, 4.277, 6.362], [4.99, 3.308, 0.703], [6.381, 5.886, 3.841], [2.937, 6.67, 7.289], [0.425, 5.661, 6.001], [0.842, 9.185, 2.005], [9.679, 4.013, 7.898], [10.3, 1.2, 9.205], [9.32, 7.635, 1.9], [0.624, 0.203, 4.156], [9.204, 0.159, 2.405], [5.337, 5.787, 0.118], [6.941, 1.427, 1.441], [6.905, 5.772, 8.519]], "Si": [[1.329, 5.271, 0.218], [0.373, 7.622, 2.166], [7.486, 6.051, 5.007], [5.609, 9.152, 2.989], [8.056, 8.253, 1.142], [4.827, 6.238, 3.597], [7.095, 0.418, 4.977], [6.463, 4.671, 7.447], [1.057, 1.45, 8.192], [3.602, 5.483, 6.487], [0.305, 0.08, 2.595], [6.508, 1.537, 7.86], [10.305, 6.669, 4.944], [1.537, 0.399, 5.51], [8.221, 1.461, 2.446], [0.289, 2.928, 1.911], [8.456, 8.609, 6.159], [4.366, 4.767, 0.876], [6.898, 5.784, 10.16], [3.878, 0.308, 9.185]], "Ta": [[0.846, 4.649, 7.59], [4.98, 1.531, 1.546], [9.228, 10.008, 9.053]], "Y": [[2.223, 8.619, 7.902], [2.821, 3.37, 4.246], [8.775, 3.043, 9.59]]}}, "structure_relaxed_by_dft": {"cubic_cell_side_angstrom": 10.532, "positions_angstrom": {"O": [[7.492, 7.294, 10.463], [3.811, 1.12, 0.055], [9.845, 8.167, 5.666], [3.979, 9.282, 9.095], [7.564, 1.639, 3.857], [8.635, 9.53, 0.116], [0.479, 0.807, 6.76], [4.773, 4.569, 6.958], [7.285, 7.615, 5.739], [2.573, 1.331, 5.319], [1.109, 6.498, 1.203], [2.076, 9.316, 6.119], [6.471, 1.294, 6.209], [4.93, 10.142, 1.829], [0.308, 9.08, 8.874], [7.788, 4.643, 10.495], [1.021, 3.522, 3.171], [0.896, 1.288, 1.818], [7.859, 1.077, 8.606], [9.212, 2.661, 1.887], [1.038, 5.607, 9.302], [4.171, 5.212, 2.688], [7.063, 8.694, 2.19], [1.56, 2.989, 8.106], [2.953, 4.823, 0.421], [8.93, 5.988, 4.469], [5.943, 10.046, 4.211], [8.363, 9.059, 7.701], [8.241, 10.124, 5.354], [6.746, 3.206, 8.064], [7.243, 4.997, 6.21], [5.135, 1.078, 8.406], [0.509, 3.817, 0.592], [4.293, 2.062, 3.003], [0.642, 7.043, 3.686], [2.413, 0.573, 8.477], [4.754, 7.86, 3.173], [3.994, 6.215, 5.072], [2.386, 4.332, 6.045], [5.099, 3.391, 0.855], [6.362, 5.918, 3.916], [2.791, 6.342, 7.514], [0.376, 5.933, 6.198], [0.819, 9.11, 1.992], [9.76, 4.12, 7.914], [10.377, 1.252, 9.199], [9.318, 7.534, 1.806], [0.629, 0.015, 4.196], [9.203, 0.136, 2.468], [5.41, 5.928, 0.48], [7.01, 1.396, 1.33], [6.432, 5.796, 8.589]], "Si": [[1.397, 5.194, 0.294], [0.356, 7.552, 2.17], [7.451, 6.126, 5.082], [5.658, 9.173, 2.854], [8.103, 8.267, 1.043], [4.818, 6.339, 3.689], [7.012, 0.517, 4.898], [6.294, 4.669, 7.463], [1.104, 1.446, 8.125], [3.518, 5.443, 6.414], [0.298, 10.519, 2.632], [6.528, 1.573, 7.8], [10.265, 6.757, 4.987], [1.504, 0.171, 5.573], [8.233, 1.442, 2.389], [0.327, 2.838, 1.93], [8.411, 8.728, 6.119], [4.425, 4.817, 1.093], [6.813, 5.86, 10.177], [3.891, 0.334, 9.17]], "Ta": [[0.927, 4.74, 7.597], [5.032, 1.522, 1.451], [9.322, 10.048, 8.998]], "Y": [[2.298, 8.478, 8.019], [2.798, 3.053, 4.243], [8.792, 3.086, 9.544]]}}, "run_times": ["a learned potential's quench at 7 K/ps in LAMMPS, 4 melts to a run, 4 runs (399 to 401 atoms): 3,135 to 3,572 s each on 4 vCPUs (AMD EPYC).", "a learned potential's quench of 6 small cells in LAMMPS (80 atoms): 226 s on 4 vCPUs (AMD EPYC).", "r²SCAN relaxation, 6 runs (78 to 81 atoms): 29 to 68 s each on 16 vCPUs (AMD EPYC, Intel Xeon).", "r²SCAN single point, 6 runs (78 to 81 atoms): 5 to 13 s each on 16 vCPUs (AMD EPYC, Intel Xeon).", "HSE06 single point, 6 runs (78 to 81 atoms): 12 to 39 s each on 16 vCPUs (AMD EPYC, Intel Xeon)."]}